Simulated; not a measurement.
{"film": "Mo5Si3", "about": "The clean faces of a conductor for atomic layer deposition.", "method": "Plane-wave PAW DFT, with no Hubbard U or spin–orbit coupling. rev-vdW-DF2 made the structures, and the other functionals are single points on those. Each energy had a search for lower electronic states, and is extrapolated to no smearing. optB88-vdW is close kin to rev-vdW-DF2, so their agreement shows little, and RPBE has no dispersion, which leaves layered and molecular crystals strained or unbound. Each slab is at least 12 Å thick, with the same ending on both sides and its middle held, and was shaken and relaxed in the face's smallest cell, so no larger reconstruction was searched. optB88-vdW and RPBE have spin on a slab only where rev-vdW-DF2 found a moment. Only up to nine faces with the smallest cells were tried, and none whose two sides can't be alike. Surface energies are at the middle of the range of chemical potentials, whose limits are where the film lies beside its neighbours among the solids that were calculated, by each functional's static energies. The indices are those of a cell with sides of 9.661, 9.661 and 4.905 Å.", "lab_check": "These surface energies and work functions haven't been checked against measurements.", "crystal_in_rev-vdW-DF2": {"space_group": "I4/mcm (140)", "cell_of_the_indices": {"a_Å": 9.661, "b_Å": 9.661, "c_Å": 4.905, "alpha": 90.0, "beta": 90.0, "gamma": 90.0}}, "Si-poor_and_rich_neighbours": {"rev-vdW-DF2": ["Mo3Si", "MoSi2"], "r²SCAN+rVV10": ["Mo3Si", "MoSi2"], "optB88-vdW": ["Mo3Si", "MoSi2"], "RPBE": ["Mo3Si", "MoSi2"]}, "faces": [{"face": "(110), ending 5", "outer_planes_as_cut_with_their_depths_in_Å": "Si2 0.0; Mo2 1.0; Si 1.1; Mo2 2.1", "cell_in_Å²": 33.5, "surface_energy_in_J/m²": {"rev-vdW-DF2": 2.23, "r²SCAN+rVV10": 2.44, "optB88-vdW": 2.03, "RPBE": 1.86}, "rev-vdW-DF2_at_the_Si-poor_and_rich_limits": [2.26, 2.19], "work_function_in_eV": {"rev-vdW-DF2": 4.95, "r²SCAN+rVV10": 4.89, "optB88-vdW": 4.96, "RPBE": 4.68}, "largest_move_in_rev-vdW-DF2_in_Å": 0.15}, {"face": "(100), ending 4", "outer_planes_as_cut_with_their_depths_in_Å": "Si2 0.0; Mo2 0.9; Mo2Si2 1.6; Mo2 2.4", "cell_in_Å²": 47.4, "surface_energy_in_J/m²": {"rev-vdW-DF2": 2.4, "r²SCAN+rVV10": 2.63, "optB88-vdW": 2.2, "RPBE": 2.02}, "rev-vdW-DF2_at_the_Si-poor_and_rich_limits": [2.44, 2.37], "work_function_in_eV": {"rev-vdW-DF2": 5.09, "r²SCAN+rVV10": 5.06, "optB88-vdW": 5.1, "RPBE": 4.82}, "largest_move_in_rev-vdW-DF2_in_Å": 0.24}, {"face": "(101), ending 5", "outer_planes_as_cut_with_their_depths_in_Å": "Mo 0.0; Si 0.4; Mo 0.6; MoSi 0.8", "cell_in_Å²": 52.3, "surface_energy_in_J/m²": {"rev-vdW-DF2": 2.54, "r²SCAN+rVV10": 2.75, "optB88-vdW": 2.36, "RPBE": 2.11}, "work_function_in_eV": {"rev-vdW-DF2": 4.68, "r²SCAN+rVV10": 4.52, "optB88-vdW": 4.68, "RPBE": 4.29}, "largest_move_in_rev-vdW-DF2_in_Å": 0.37}, {"face": "(101), ending 1", "outer_planes_as_cut_with_their_depths_in_Å": "Si 0.0; Mo 0.3; MoSi 0.4; Mo 0.5", "cell_in_Å²": 52.3, "surface_energy_in_J/m²": {"rev-vdW-DF2": 2.56, "r²SCAN+rVV10": 2.77, "optB88-vdW": 2.37, "RPBE": 2.15}, "rev-vdW-DF2_at_the_Si-poor_and_rich_limits": [2.58, 2.55], "work_function_in_eV": {"rev-vdW-DF2": 4.65, "r²SCAN+rVV10": 4.51, "optB88-vdW": 4.65, "RPBE": 4.28}, "largest_move_in_rev-vdW-DF2_in_Å": 0.27}, {"face": "(100), ending 1", "outer_planes_as_cut_with_their_depths_in_Å": "Si2 0.0; Mo2 0.6; Mo2 1.0; Si2 1.6", "cell_in_Å²": 47.4, "surface_energy_in_J/m²": {"rev-vdW-DF2": 2.57, "r²SCAN+rVV10": 2.8, "optB88-vdW": 2.37, "RPBE": 2.16}, "rev-vdW-DF2_at_the_Si-poor_and_rich_limits": [2.59, 2.55], "work_function_in_eV": {"rev-vdW-DF2": 4.74, "r²SCAN+rVV10": 4.62, "optB88-vdW": 4.75, "RPBE": 4.4}, "largest_move_in_rev-vdW-DF2_in_Å": 0.2}, {"face": "(101), ending 3", "outer_planes_as_cut_with_their_depths_in_Å": "Si 0.0; Mo 0.4; Mo 1.1; Si 1.5", "cell_in_Å²": 52.3, "surface_energy_in_J/m²": {"rev-vdW-DF2": 2.61, "r²SCAN+rVV10": 2.83, "optB88-vdW": 2.41, "RPBE": 2.19}, "rev-vdW-DF2_at_the_Si-poor_and_rich_limits": [2.62, 2.6], "work_function_in_eV": {"rev-vdW-DF2": 4.57, "r²SCAN+rVV10": 4.43, "optB88-vdW": 4.58, "RPBE": 4.22}, "largest_move_in_rev-vdW-DF2_in_Å": 0.41}, {"face": "(110), ending 2", "outer_planes_as_cut_with_their_depths_in_Å": "Mo2Si2 0.0; Mo2 1.4; Si 2.3; Mo2 2.4", "cell_in_Å²": 33.5, "surface_energy_in_J/m²": {"rev-vdW-DF2": 2.65, "r²SCAN+rVV10": 2.87, "optB88-vdW": 2.48, "RPBE": 2.28}, "rev-vdW-DF2_at_the_Si-poor_and_rich_limits": [2.67, 2.64], "work_function_in_eV": {"rev-vdW-DF2": 4.79, "r²SCAN+rVV10": 4.68, "optB88-vdW": 4.8, "RPBE": 4.46}, "largest_move_in_rev-vdW-DF2_in_Å": 0.21}, {"face": "(101), ending 4", "outer_planes_as_cut_with_their_depths_in_Å": "Mo 0.0; Mo 0.7; Si 1.1; Mo 1.3", "cell_in_Å²": 52.3, "surface_energy_in_J/m²": {"rev-vdW-DF2": 2.8, "r²SCAN+rVV10": 3.02, "optB88-vdW": 2.61, "RPBE": 2.34}, "rev-vdW-DF2_at_the_Si-poor_and_rich_limits": [2.78, 2.81], "work_function_in_eV": {"rev-vdW-DF2": 4.46, "r²SCAN+rVV10": 4.28, "optB88-vdW": 4.47, "RPBE": 4.05}, "largest_move_in_rev-vdW-DF2_in_Å": 0.44}, {"face": "(110), ending 4", "outer_planes_as_cut_with_their_depths_in_Å": "Si 0.0; Mo2 0.1; Si2 1.1; Mo2 2.1", "cell_in_Å²": 33.5, "surface_energy_in_J/m²": {"rev-vdW-DF2": 2.83, "r²SCAN+rVV10": 3.04, "optB88-vdW": 2.62, "RPBE": 2.4}, "rev-vdW-DF2_at_the_Si-poor_and_rich_limits": [2.86, 2.79], "work_function_in_eV": {"rev-vdW-DF2": 4.73, "r²SCAN+rVV10": 4.58, "optB88-vdW": 4.74, "RPBE": 4.36}, "largest_move_in_rev-vdW-DF2_in_Å": 0.24, "magnetic_in": ["r²SCAN+rVV10"]}, {"face": "(110), ending 6", "outer_planes_as_cut_with_their_depths_in_Å": "Mo2 0.0; Si 0.1; Mo2 1.0; Mo2Si2 2.4", "cell_in_Å²": 33.5, "surface_energy_in_J/m²": {"rev-vdW-DF2": 3.02, "r²SCAN+rVV10": 3.25, "optB88-vdW": 2.85, "RPBE": 2.53}, "rev-vdW-DF2_at_the_Si-poor_and_rich_limits": [2.98, 3.06], "work_function_in_eV": {"rev-vdW-DF2": 4.69, "r²SCAN+rVV10": 4.57, "optB88-vdW": 4.69, "RPBE": 4.31}, "largest_move_in_rev-vdW-DF2_in_Å": 0.22}, {"face": "(100), ending 3", "outer_planes_as_cut_with_their_depths_in_Å": "Mo2 0.0; Si2 0.6; Mo2 1.4; Mo2Si2 2.2", "cell_in_Å²": 47.4, "surface_energy_in_J/m²": {"rev-vdW-DF2": 3.04, "r²SCAN+rVV10": 3.22, "optB88-vdW": 2.85, "RPBE": 2.59}, "work_function_in_eV": {"rev-vdW-DF2": 4.75, "r²SCAN+rVV10": 4.6, "optB88-vdW": 4.77, "RPBE": 4.41}, "largest_move_in_rev-vdW-DF2_in_Å": 0.21, "magnetic_in": ["r²SCAN+rVV10"]}, {"face": "(101), ending 2", "outer_planes_as_cut_with_their_depths_in_Å": "Mo 0.0; MoSi 0.1; Mo 0.2; Si 0.5", "cell_in_Å²": 52.3, "surface_energy_in_J/m²": {"rev-vdW-DF2": 3.08, "r²SCAN+rVV10": 3.32, "optB88-vdW": 2.87, "RPBE": 2.62}, "rev-vdW-DF2_at_the_Si-poor_and_rich_limits": [3.07, 3.09], "work_function_in_eV": {"rev-vdW-DF2": 4.37, "r²SCAN+rVV10": 4.19, "optB88-vdW": 4.38, "RPBE": 3.97}, "largest_move_in_rev-vdW-DF2_in_Å": 0.71}, {"face": "(100), ending 5", "outer_planes_as_cut_with_their_depths_in_Å": "Mo2 0.0; Mo2Si2 0.7; Mo2 1.5; Si2 2.4", "cell_in_Å²": 47.4, "surface_energy_in_J/m²": {"rev-vdW-DF2": 3.11, "r²SCAN+rVV10": 3.33, "optB88-vdW": 2.93, "RPBE": 2.64}, "rev-vdW-DF2_at_the_Si-poor_and_rich_limits": [3.09, 3.14], "work_function_in_eV": {"rev-vdW-DF2": 4.47, "r²SCAN+rVV10": 4.3, "optB88-vdW": 4.48, "RPBE": 4.07}, "largest_move_in_rev-vdW-DF2_in_Å": 0.3}, {"face": "(100), ending 6", "outer_planes_as_cut_with_their_depths_in_Å": "Mo2Si2 0.0; Mo2 0.7; Si2 1.6; Mo2 2.2", "cell_in_Å²": 47.4, "surface_energy_in_J/m²": {"rev-vdW-DF2": 3.17, "r²SCAN+rVV10": 3.47, "optB88-vdW": 2.96, "RPBE": 2.76}, "rev-vdW-DF2_at_the_Si-poor_and_rich_limits": [3.18, 3.16], "work_function_in_eV": {"rev-vdW-DF2": 5.0, "r²SCAN+rVV10": 4.91, "optB88-vdW": 5.01, "RPBE": 4.64}, "largest_move_in_rev-vdW-DF2_in_Å": 0.2}, {"face": "(100), ending 7", "outer_planes_as_cut_with_their_depths_in_Å": "Mo2 0.0; Si2 0.9; Mo2 1.4; Mo2 1.9", "cell_in_Å²": 47.4, "surface_energy_in_J/m²": {"rev-vdW-DF2": 3.17, "r²SCAN+rVV10": 3.44, "optB88-vdW": 2.96, "RPBE": 2.7}, "rev-vdW-DF2_at_the_Si-poor_and_rich_limits": [3.16, 3.19], "work_function_in_eV": {"rev-vdW-DF2": 4.2, "r²SCAN+rVV10": 4.02, "optB88-vdW": 4.21, "RPBE": 3.8}, "largest_move_in_rev-vdW-DF2_in_Å": 0.34}, {"face": "(110), ending 1", "outer_planes_as_cut_with_their_depths_in_Å": "Mo2 0.0; Mo2Si2 1.4; Mo2 2.7; Si 3.6", "cell_in_Å²": 33.5, "surface_energy_in_J/m²": {"rev-vdW-DF2": 3.27, "r²SCAN+rVV10": 3.52, "optB88-vdW": 3.07, "RPBE": 2.81}, "rev-vdW-DF2_at_the_Si-poor_and_rich_limits": [3.24, 3.3], "work_function_in_eV": {"rev-vdW-DF2": 4.07, "r²SCAN+rVV10": 3.84, "optB88-vdW": 4.07, "RPBE": 3.63}, "largest_move_in_rev-vdW-DF2_in_Å": 0.35}, {"face": "(110), ending 3", "outer_planes_as_cut_with_their_depths_in_Å": "Mo2 0.0; Si 0.9; Mo2 1.0; Si2 2.1", "cell_in_Å²": 33.5, "surface_energy_in_J/m²": {"rev-vdW-DF2": 3.33, "r²SCAN+rVV10": 3.56, "optB88-vdW": 3.14, "RPBE": 2.83}, "rev-vdW-DF2_at_the_Si-poor_and_rich_limits": [3.31, 3.35], "work_function_in_eV": {"rev-vdW-DF2": 4.62, "r²SCAN+rVV10": 4.48, "optB88-vdW": 4.63, "RPBE": 4.22}, "largest_move_in_rev-vdW-DF2_in_Å": 0.38}, {"face": "(100), ending 2", "outer_planes_as_cut_with_their_depths_in_Å": "Mo2 0.0; Mo2 0.5; Si2 1.0; Mo2 1.9", "cell_in_Å²": 47.4, "surface_energy_in_J/m²": {"rev-vdW-DF2": 3.33, "r²SCAN+rVV10": 3.55, "optB88-vdW": 3.15, "RPBE": 2.84}, "rev-vdW-DF2_at_the_Si-poor_and_rich_limits": [3.3, 3.37], "work_function_in_eV": {"rev-vdW-DF2": 4.39, "r²SCAN+rVV10": 4.18, "optB88-vdW": 4.4, "RPBE": 3.95}, "largest_move_in_rev-vdW-DF2_in_Å": 0.28, "magnetic_in": ["r²SCAN+rVV10"]}], "lowest": {"rev-vdW-DF2": "(110), ending 5", "r²SCAN+rVV10": "(110), ending 5", "optB88-vdW": "(110), ending 5", "RPBE": "(110), ending 5"}, "lowest_slab_in_rev-vdW-DF2": {"cell": {"a_Å": 4.905, "b_Å": 7.258, "c_Å": 27.0, "alpha": 90.0, "beta": 90.0, "gamma": 109.747}, "fractional_positions": "Si 0.2501 0.0001 0.2243; Si 0.7500 0.0000 0.2243; Mo 0.6514 0.3028 0.2626; Mo 0.8489 0.6973 0.2626; Si 0.2501 0.5000 0.2587; Mo 0.4231 0.8462 0.2993; Mo 0.0770 0.1538 0.2993; Si 0.9173 0.8349 0.3491; Si 0.5826 0.1651 0.3491; Mo 0.0034 0.5000 0.3484; Mo 0.4967 0.5000 0.3484; Mo 0.0732 0.1464 0.3992; Mo 0.4268 0.8537 0.3992; Si 0.2500 0.5000 0.4334; Mo 0.8494 0.6988 0.4378; Mo 0.6506 0.3012 0.4378; Si 0.7500 0.0000 0.4752; Si 0.2500 0.0000 0.4752; Mo 0.1506 0.3012 0.5126; Mo 0.3494 0.6988 0.5126; Si 0.7500 0.5000 0.5171; Mo 0.9268 0.8537 0.5512; Mo 0.5732 0.1463 0.5512; Si 0.4174 0.8349 0.6013; Si 0.0826 0.1652 0.6013; Mo 0.5035 0.5000 0.6020; Mo 0.9966 0.5000 0.6020; Mo 0.5770 0.1539 0.6511; Mo 0.9231 0.8463 0.6511; Si 0.7501 0.5001 0.6918; Mo 0.3488 0.6973 0.6879; Mo 0.1514 0.3028 0.6879; Si 0.2502 0.0001 0.7261; Si 0.7501 0.0002 0.7261"}, "run_times": ["rev-vdW-DF2 relaxation of a slab, 18 runs (34 to 56 atoms): 48 to 535 s each on 16 vCPUs (AMD EPYC, Intel Xeon).", "rev-vdW-DF2 single point, with a search for lower electronic states, 18 runs (34 to 56 atoms): 134 to 764 s each on 16 vCPUs (AMD EPYC, Intel Xeon).", "r²SCAN+rVV10 single point, with a search for lower electronic states, 18 runs (34 to 56 atoms): 217 to 1,848 s each on 16 vCPUs (AMD EPYC, Intel Xeon).", "optB88-vdW single point, with a search for lower electronic states, 18 runs (34 to 56 atoms): 33 to 213 s each on 16 vCPUs (AMD EPYC, Intel Xeon).", "RPBE single point, with a search for lower electronic states, 18 runs (34 to 56 atoms): 20 to 129 s each on 16 vCPUs (AMD EPYC, Intel Xeon)."]}